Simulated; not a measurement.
{"formula": "Bi2MgHfO6", "space_group": "R3", "property": "Raman spectrum", "method": {"name": "harmonic modes at Γ, from force constants, Born charges and Raman tensors by perturbation theory in r²SCAN, with Placzek's formula for a powder's areas at 532 nm and 300 K, off resonance", "program": "The DFT code, with our own scripts for the modes, their symmetries and their areas", "known_error": "In our tests on 40 insulators, half of 110 measured Raman lines were met within 1.4%, and nine in ten within 7%; the line of largest area was the one that is measured strongest in 8 of 10 crystals (whose spectra we took from memory), and no efficiency was set against a measured one."}, "notes": ["Strongest means of largest area. Widths aren't calculated, and a narrow line may stand taller.", "Only a few kinds of bond are examined in naming a mode's motion, so it may also stretch others.", "Polar modes are given at their transverse frequencies, with only the Raman area that is scattered within about 15 cm⁻¹ of those. Their longitudinal and oblique waves scatter at other frequencies, and are left out of the lines, the total and the shares.", "The vibrations are calculated without spin–orbit coupling, which can shift them with such heavy atoms.", "Stability away from Γ wasn't calculated.", "The remaining notes are on the crystal's structure and ground state.", "With spin–orbit coupling a gap in r²SCAN is usually too narrow, so it needn't be nearer the real one than the gap without."], "caution": "Some of these results are doubtful; see the notes after them.", "structure": {"cell": {"a": 5.723, "c": 14.336}, "sites": [["Bi", "3a", 0, 0, 0], ["Bi", "3a", 0, 0, 0.4974], ["Mg", "3a", 0, 0, 0.7142], ["Hf", "3a", 0, 0, 0.2148], ["O", "9b", 0.0991, 0.3613, 0.7781], ["O", "9b", 0.1048, 0.7502, 0.2783]], "relaxed_in": "r²SCAN", "starting_structure": "a guess, made by putting other elements into a known structure and scaling its cell"}, "values": {"lines_allowed_by_symmetry": 18, "strongest_line_cm-1": 72, "strongest_line_percent_of_area": 25, "strongest_line_efficiency_1e-9_per_cm_per_sr": 680, "total_efficiency_1e-9_per_cm_per_sr": 2700, "lines": [{"frequency_cm-1": 72, "symmetry": "E", "area_percent_of_strongest": 100, "kinetic_energy_and_motion": "Bi 83%"}, {"frequency_cm-1": 106, "symmetry": "A", "area_percent_of_strongest": 22, "kinetic_energy_and_motion": "Bi 74%, Hf 23%"}, {"frequency_cm-1": 127, "symmetry": "E", "area_percent_of_strongest": 69, "kinetic_energy_and_motion": "Bi 50%, Hf 31%, O 18%"}, {"frequency_cm-1": 146, "symmetry": "A", "area_percent_of_strongest": 55, "kinetic_energy_and_motion": "Bi 43%, O 38%"}, {"frequency_cm-1": 215, "symmetry": "A", "area_percent_of_strongest": 2, "kinetic_energy_and_motion": "O 63%, Hf 23%"}, {"frequency_cm-1": 219, "symmetry": "E", "area_percent_of_strongest": 18, "kinetic_energy_and_motion": "O 74%, Hf 21%"}, {"frequency_cm-1": 268, "symmetry": "A", "area_percent_of_strongest": 6, "kinetic_energy_and_motion": "O 94%"}, {"frequency_cm-1": 271, "symmetry": "E", "area_percent_of_strongest": 23, "kinetic_energy_and_motion": "O 85%"}, {"frequency_cm-1": 306, "symmetry": "A", "area_percent_of_strongest": 30, "kinetic_energy_and_motion": "O 68%"}, {"frequency_cm-1": 320, "symmetry": "E", "area_percent_of_strongest": 13, "kinetic_energy_and_motion": "Mg 66%, O 31%; stretches Mg–O"}, {"frequency_cm-1": 325, "symmetry": "A", "area_percent_of_strongest": 13, "kinetic_energy_and_motion": "Mg 72%, O 26%; stretches Mg–O"}, {"frequency_cm-1": 343, "symmetry": "E", "area_percent_of_strongest": 6, "kinetic_energy_and_motion": "O 82%, Mg 18%"}, {"frequency_cm-1": 374, "symmetry": "E", "area_percent_of_strongest": 7, "kinetic_energy_and_motion": "O 99%"}, {"frequency_cm-1": 472, "symmetry": "A", "area_percent_of_strongest": 5, "kinetic_energy_and_motion": "O 98%"}, {"frequency_cm-1": 482, "symmetry": "E", "area_percent_of_strongest": 5, "kinetic_energy_and_motion": "O 96%; stretches Hf–O and Mg–O"}, {"frequency_cm-1": 530, "symmetry": "E", "area_percent_of_strongest": 12, "kinetic_energy_and_motion": "O 96%; stretches Hf–O"}, {"frequency_cm-1": 534, "symmetry": "A", "area_percent_of_strongest": 10, "kinetic_energy_and_motion": "O 98%; stretches Hf–O and Mg–O"}, {"frequency_cm-1": 696, "symmetry": "A", "area_percent_of_strongest": 4, "kinetic_energy_and_motion": "O 100%; stretches Hf–O"}], "optical_modes_by_where_symmetry_allows_them": {"Raman and infrared": "9A + 9E"}, "mean_electronic_permittivity": 5.16}, "ground_state": {"method": "r²SCAN", "program": "dft", "energy_above_hull_meV_per_atom": 39, "magnetic_order": "none"}, "notes_on_the_results": {"notes": ["The line at 127 cm⁻¹ is 69% as strong as the strongest, so the calculation's error could make them change places.", "For the three strongest lines, the sites with at least 15% of the kinetic energy are: Bi1 (51%) and Bi2 (32%) in the E line at 72 cm⁻¹; Bi2 (35%) and Hf (31%) in the E line at 127 cm⁻¹; Bi1 (43%), O2 (23%) and O1 (15%) in the A line at 146 cm⁻¹. An element's sites are numbered in the structure's order.", "The remaining notes are on the crystal's structure and ground state.", "Without spin–orbit coupling, a wide gap in r²SCAN of an oxide of Bi is typically within about 10% of the measured edge of absorption."]}, "run_times": {"this_property": ["r²SCAN DFPT Γ-point phonons, permittivity and Born charges with their ground state (10 atoms, 4×4×4 k-mesh, further k-points of its own for the field's response): 23 s on 16 vCPUs (Intel Xeon).", "r²SCAN DFPT Raman tensors and χ⁽²⁾ with their ground state (10 atoms, 3×3×3 k-mesh, 4×4×4 k-mesh for the density and further k-points of its own for the field's response): 87 s on 16 vCPUs (Intel Xeon).", "Together these used 29 vCPU-minutes."]}}